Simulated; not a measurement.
{"material": "I-42d SiO₂(101) on P-3m1 CaMg₂Sb₂(10-11)", "family": "junctions of semiconductors and insulators", "design": {"substrate": "CaMg2Sb2", "film": "SiO2 I-42d", "fit": 1}, "method": "One abrupt interface between two stoichiometric slabs in vacuum, at 0 K, with the film strained to the substrate. Indices are on the axes of each space group's standard setting. Each crystal was relaxed beforehand in r²SCAN+rVV10 in VASP. The learned potential PET-MAD ranked its faces and endings, and with D3 chose the arrangement, and but for magnetic metals and some other magnets set the film's thinning and inner displacements and each slab's far face, which DFT holds as they are. r²SCAN+rVV10 in our DFT code (PAW, 480 eV, dipole correction) relaxed up to 6 Å on each side of the interface, and the same atoms of each slab alone, for up to three pairs of endings. The values are those of the pair with the highest work of separation less the cost of its two cuts, which is the potential's less what the bare slabs gain in DFT. That pair's bare film is then compared, by its shape, with a table, made once beforehand, of the substrates that this library's calculations relaxed for the same cut of its face. Here the most like of them lies clearly above the lowest in a cell that tiles this one, of those with no more paired anions. So the film is also started from that lowest slab, strained to fit, and relaxed and run in the same way as the search's. It ends 1.47 J/m² lower, so the work of separation, the film's bare levels and the dipole are that film's. The field that carries the film's band edges to the interface in the joined cell is still fitted with the search's own film. Band edges are those of the unstrained bulk crystals in HSE06, plus any spin–orbit shift, lined up by the atoms' potentials in each slab's middle, and followed to the interface along any field there. The spin–orbit shifts of CaMg₂Sb₂ are from r²SCAN in VASP.", "check_against_measurements": {"summary": "The valence offsets were compared with published measurements on 103 pairs, whatever face was measured, and the conduction offsets on 40, many of them derived from measured gaps. They were 0.91 and 0.93 eV off (root mean square). Half of the valence offsets were within 0.38 eV, but 19 missed by over 1 eV, and the worst by 3.9 eV. Sorted afterwards, those with a face that is said to be made neutral by a partly filled plane, or with a warning of a field, did no better than predicting no change, and those with a gap of over 6 eV were about 1.2 eV off. The work and the dipole are unchecked. About a fifth of the library was added after this comparison: most of its magnets, ordered alloys and semimetals, every crystal of over 24 atoms, and those with Pr, Nd or a noble gas.", "properties": {"valence offset": {"bar": "missed, with a mean error in a change of 0.92 eV, against a bar of 0.35 and 1.76 for predicting no change", "least_change_taken_as_resolved": "0.95 eV"}, "conduction offset": {"bar": "missed, with a mean error in a change of 0.70 eV, against a bar of 0.35 and 1.42 for predicting no change", "least_change_taken_as_resolved": "0.95 eV"}}}, "known_limit": "Our DFT code often warns that a k-mesh, which is shifted off Γ, lacks the crystal's symmetry. For 107 bulk crystals with that warning, the HSE06 gaps were within 0.1 eV of VASP's. Its effect on the slabs is untested.", "warnings": ["Nothing tests how far the two crystals would react in time, or whether this interface could be grown. Other faces, endings or oxygen contents can give very different values."], "caution": "Some of these results are doubtful; see the notes after them.", "substrate": {"formula": "CaMg2Sb2", "space_group": "P-3m1", "lattice_lengths_A": [4.652, 4.652, 7.538], "face": "(10-11)", "cells_in_the_ending": 1, "outer_planes_before_relaxing": "Mg, Sb at 0.7 Å, Ca at 1.1 Å, Sb at 1.4 Å", "on_the_relaxed_bare_face": "each element's outermost atom lies at a depth of 0.0 Å for Mg, 0.3 Å for Sb and 0.9 Å for Ca", "hse06_gap_eV": 1.17, "r2scan_rvv10_gap_without_spin_orbit_coupling_eV": 1.15, "spin_orbit_coupling_included": true, "bare_ionisation_energy_eV": 3.85, "bare_electron_affinity_eV": 2.68}, "film": {"formula": "SiO2", "space_group": "I-42d", "lattice_lengths_A": [4.886, 4.886, 7.298], "face": "(101)", "cells_in_the_ending": 2, "outer_planes_before_relaxing": "O, Si₂O₂ at 1.6 Å, O₂ at 2.0 Å, Si₂O₂ at 2.5 Å", "on_the_relaxed_bare_face": "each element's outermost atom lies at a depth of 0.0 Å for O and 1.2 Å for Si", "note": "The lattice lengths are the unstrained crystal's, and the bare levels the strained film's.", "hse06_gap_eV": 7.83, "r2scan_rvv10_gap_without_spin_orbit_coupling_eV": 6.53, "spin_orbit_coupling_included": false, "bare_ionisation_energy_eV": 10.07, "bare_electron_affinity_eV": 2.24}, "fit": "4 cells of SiO₂(101) on 2 of CaMg₂Sb₂(10-11), with [010] along [1-210], in 79.5 Å² and 190 atoms; the film is strained by −2.7% and −4.8% in the plane and +0.2% along its normal", "values": {"valence_offset_eV": -5.41, "conduction_offset_eV": 1.24, "work_of_separation_J_per_m2": 0.51, "shortest_distance_across_A": 2.02, "interface_dipole_eV": 0.8, "alignment": "straddling (type I), with the lower conduction edge in CaMg₂Sb₂ and the higher valence edge in CaMg₂Sb₂"}, "standard_errors": {}, "definitions": {"valence_offset_eV": "The film's valence edge less the substrate's.", "conduction_offset_eV": "The film's conduction edge less the substrate's.", "work_of_separation_J_per_m2": "The energy to part the interface into two relaxed slabs, with the film still strained.", "shortest_distance_across_A": "The shortest distance between an atom of the substrate and one of the film.", "interface_dipole_eV": "How far joining raises the film's levels against the substrate's, from where a common vacuum level puts them."}, "search": ["the learned potential PET-MAD, with D3's dispersion, relaxed 32 placings of 2 pairs of endings, and has a work of separation of 2.06 J/m² for this one, against its own bare slabs", "CaMg₂Sb₂ ends, before relaxing and in one cell of its face, in Mg, Sb at 0.7 Å, Ca at 1.1 Å, Sb at 1.4 Å", "SiO₂(101) is made neutral by a partly filled outer plane, and ends, before relaxing and in 2 cells of its face, in O, Si₂O₂ at 1.6 Å, O₂ at 2.0 Å, Si₂O₂ at 2.5 Å"], "other_endings": ["with SiO₂ ending in O, O at 0.4 Å, Si₂O at 0.9 Å, O₂ at 2.5 Å, the search's own cells rank 0.62 J/m² behind in the same DFT, and that pair was taken no further"], "bonding": "shortest distance across 2.02 Å (O–Mg, the film's atom first); contacts within 1.17 times their covalent radii and 0.7 Å of both atoms' shortest: O–Mg 5.0 per nm² at 2.02–2.19 Å, O–Ca 3.8 per nm² at 2.33–2.71 Å, Si–Sb 2.5 per nm² at 2.51 Å", "structure": {"cell_A": [[4.652, 0.0, 0.0], [0.0, 17.094, 0.0], [0.0, 0.0, 57.6]], "symbols": "Mg Sb Ca Sb Mg Mg Sb Ca Sb Mg Mg Sb Ca Sb Mg Mg Sb Ca Sb Mg Mg Sb Ca Sb Mg Mg Sb Ca Sb Mg Mg Sb Ca Sb Mg Mg Sb Ca Sb Mg Mg Sb Ca Sb Mg Mg Sb Ca Sb Mg Mg Sb Ca Sb Mg Mg Sb Ca Sb Mg Mg Sb Ca Sb Mg Mg Sb Ca Sb Mg O Si Si O O O O O O Si Si O O Si Si O O O O O O Si Si O O Si Si O O O O O O Si Si O O Si Si O O O O O O Si Si O O Si Si O O O O O O Si Si O O Si Si O O O O O O Si Si O O Si Si O O O O O O Si Si O O Si Si O O O O O O Si Si O O Si Si O O O O O O Si Si O O Si Si O O O O O O Si Si O", "substrate_atoms": 70, "positions_from_the_learned_potential_A": [[4.65, 2.03, 6.69], [2.32, 3.49, 7.06], [4.65, 5.76, 7.53], [2.32, 7.97, 7.63], [2.33, 0.82, 8.5], [2.33, 3.86, 9.9], [4.65, 5.33, 10.67], [2.33, 7.62, 10.94], [2.33, 1.32, 11.28], [0.0, 2.77, 12.03], [4.65, 5.78, 13.47], [2.33, 7.23, 14.22], [2.33, 0.95, 14.53], [4.65, 3.22, 14.84], [2.33, 4.67, 15.58], [2.33, 7.68, 17.02], [2.33, 0.58, 17.77], [4.65, 2.85, 18.08], [2.33, 5.12, 18.39], [0.0, 6.57, 19.14], [2.33, 1.03, 20.57], [0.0, 2.48, 21.32], [2.33, 4.75, 21.63], [4.65, 7.02, 21.94], [2.33, 8.47, 22.69], [4.65, 2.93, 24.13], [2.33, 4.35, 24.87], [4.64, 6.69, 25.05], [0.03, 0.42, 25.56], [2.37, 1.82, 26.35], [2.49, 5.19, 27.53], [0.11, 6.66, 28.09], [4.62, 16.68, 29.36], [3.28, 2.77, 29.45], [0.87, 4.77, 30.13], [2.32, 10.58, 6.69], [4.65, 12.04, 7.06], [2.32, 14.3, 7.53], [4.65, 16.52, 7.63], [4.65, 9.36, 8.5], [0.0, 12.4, 9.9], [2.33, 13.88, 10.67], [0.0, 16.17, 10.94], [4.65, 9.87, 11.28], [2.33, 11.32, 12.03], [2.33, 14.33, 13.47], [0.0, 15.78, 14.22], [4.65, 9.5, 14.53], [2.33, 11.77, 14.84], [0.0, 13.22, 15.58], [4.65, 16.23, 17.02], [0.0, 9.13, 17.77], [2.33, 11.4, 18.08], [4.65, 13.66, 18.39], [2.33, 15.12, 19.14], [4.65, 9.58, 20.57], [2.33, 11.03, 21.32], [4.65, 13.3, 21.63], [2.33, 15.56, 21.94], [0.0, 17.01, 22.69], [2.33, 11.48, 24.13], [4.65, 12.87, 24.87], [2.34, 15.2, 25.07], [2.26, 8.94, 25.49], [4.55, 10.27, 26.36], [4.51, 13.49, 27.6], [2.27, 15.03, 28.07], [2.39, 8.11, 29.78], [4.23, 11.13, 29.58], [1.61, 13.45, 30.24], [3.32, 6.79, 50.91], [0.1, 10.7, 48.76], [2.74, 6.46, 49.53], [3.76, 9.63, 49.32], [1.61, 5.26, 49.36], [1.93, 7.73, 48.74], [4.34, 12.19, 48.74], [1.52, 10.31, 48.27], [3.86, 6.14, 48.33], [2.61, 9.06, 48.29], [0.42, 5.11, 48.32], [3.34, 9.19, 46.84], [1.0, 4.89, 46.82], [0.46, 4.8, 45.31], [2.79, 9.07, 45.31], [3.97, 12.21, 45.28], [1.65, 7.94, 45.28], [2.15, 10.46, 44.78], [4.48, 6.18, 44.78], [1.65, 4.43, 44.29], [3.97, 8.7, 44.29], [2.79, 11.84, 44.25], [0.46, 7.57, 44.25], [3.36, 11.78, 42.75], [1.03, 7.5, 42.75], [0.46, 7.44, 41.24], [2.79, 11.71, 41.24], [3.97, 6.31, 41.21], [1.65, 10.58, 41.21], [2.15, 4.55, 40.71], [4.48, 8.83, 40.71], [1.65, 7.07, 40.22], [3.97, 11.34, 40.22], [2.79, 5.94, 40.19], [0.46, 10.21, 40.19], [3.36, 5.87, 38.68], [1.03, 10.15, 38.68], [0.46, 10.09, 37.17], [2.79, 5.81, 37.17], [3.97, 8.95, 37.14], [1.65, 4.68, 37.14], [2.15, 7.2, 36.65], [4.48, 11.47, 36.65], [1.64, 9.72, 36.13], [3.97, 5.45, 36.13], [2.78, 8.6, 36.13], [0.45, 4.3, 36.14], [3.36, 8.61, 34.6], [0.95, 4.05, 34.61], [0.21, 4.07, 33.19], [2.66, 8.51, 33.16], [4.13, 11.39, 32.95], [1.34, 7.61, 33.39], [2.19, 9.84, 32.34], [4.3, 5.55, 32.89], [1.8, 12.44, 32.08], [3.71, 7.88, 32.05], [2.96, 11.2, 31.82], [0.35, 6.89, 32.32], [1.22, 6.55, 31.03], [3.32, 15.34, 50.91], [0.1, 2.16, 48.76], [2.74, 15.0, 49.53], [3.76, 1.08, 49.32], [1.61, 13.81, 49.36], [1.93, 16.28, 48.74], [4.34, 3.64, 48.74], [1.52, 1.76, 48.27], [3.86, 14.69, 48.33], [2.61, 0.52, 48.29], [0.42, 13.65, 48.32], [3.34, 0.64, 46.84], [1.0, 13.44, 46.82], [0.46, 13.34, 45.31], [2.79, 0.52, 45.31], [3.97, 3.66, 45.28], [1.65, 16.48, 45.28], [2.15, 1.91, 44.78], [4.48, 14.73, 44.78], [1.65, 12.97, 44.29], [3.97, 0.15, 44.29], [2.79, 3.3, 44.25], [0.46, 16.12, 44.25], [3.36, 3.23, 42.75], [1.03, 16.05, 42.75], [0.46, 15.99, 41.24], [2.79, 3.17, 41.24], [3.97, 14.86, 41.21], [1.65, 2.04, 41.21], [2.15, 13.1, 40.71], [4.48, 0.28, 40.71], [1.65, 15.62, 40.22], [3.97, 2.8, 40.22], [2.79, 14.49, 40.19], [0.46, 1.67, 40.19], [3.36, 14.42, 38.68], [1.03, 1.6, 38.68], [0.46, 1.54, 37.17], [2.79, 14.36, 37.17], [3.97, 0.41, 37.14], [1.65, 13.23, 37.14], [2.15, 15.75, 36.65], [4.48, 2.93, 36.65], [1.64, 1.18, 36.14], [3.97, 13.98, 36.12], [2.77, 0.05, 36.14], [0.46, 12.85, 36.14], [3.28, 0.02, 34.58], [1.11, 12.63, 34.66], [0.54, 12.58, 33.17], [2.53, 16.99, 33.17], [3.66, 3.02, 32.99], [1.3, 15.96, 33.35], [1.91, 1.23, 32.48], [4.37, 13.94, 32.87], [1.31, 3.76, 32.0], [3.63, 16.42, 32.11], [2.53, 2.62, 31.86], [0.21, 15.37, 32.31], [0.78, 15.15, 30.85]], "relaxed_positions_A": [[4.65, 2.03, 6.69], [2.32, 3.49, 7.06], [4.65, 5.76, 7.53], [2.32, 7.97, 7.63], [2.33, 0.82, 8.5], [2.33, 3.86, 9.9], [4.65, 5.33, 10.67], [2.33, 7.62, 10.94], [2.33, 1.32, 11.28], [0.0, 2.77, 12.03], [4.65, 5.78, 13.47], [2.33, 7.23, 14.22], [2.33, 0.95, 14.53], [4.65, 3.22, 14.84], [2.33, 4.67, 15.58], [2.33, 7.68, 17.02], [2.33, 0.58, 17.77], [4.65, 2.85, 18.08], [2.33, 5.12, 18.39], [0.0, 6.57, 19.14], [2.33, 1.03, 20.57], [0.0, 2.48, 21.32], [2.33, 4.75, 21.63], [4.65, 7.02, 21.94], [2.33, 8.47, 22.69], [4.65, 2.93, 24.13], [2.33, 4.34, 24.91], [4.67, 6.67, 25.07], [0.01, 0.4, 25.56], [2.35, 1.79, 26.28], [2.51, 5.14, 27.59], [0.13, 6.63, 28.14], [4.58, 16.65, 29.36], [3.35, 2.75, 29.56], [0.88, 4.76, 30.19], [2.32, 10.58, 6.69], [4.65, 12.04, 7.06], [2.32, 14.3, 7.53], [4.65, 16.52, 7.63], [4.65, 9.36, 8.5], [0.0, 12.4, 9.9], [2.33, 13.88, 10.67], [0.0, 16.17, 10.94], [4.65, 9.87, 11.28], [2.33, 11.32, 12.03], [2.33, 14.33, 13.47], [0.0, 15.78, 14.22], [4.65, 9.5, 14.53], [2.33, 11.77, 14.84], [0.0, 13.22, 15.58], [4.65, 16.23, 17.02], [0.0, 9.13, 17.77], [2.33, 11.4, 18.08], [4.65, 13.66, 18.39], [2.33, 15.12, 19.14], [4.65, 9.58, 20.57], [2.33, 11.03, 21.32], [4.65, 13.3, 21.63], [2.33, 15.56, 21.94], [0.0, 17.01, 22.69], [2.33, 11.48, 24.13], [4.65, 12.88, 24.9], [2.32, 15.22, 25.08], [2.31, 8.92, 25.5], [4.62, 10.27, 26.16], [4.46, 13.48, 27.64], [2.23, 15.0, 28.11], [2.45, 8.1, 29.77], [4.02, 11.16, 29.68], [1.54, 13.35, 30.25], [3.3, 6.82, 51.0], [0.08, 10.73, 48.85], [2.71, 6.49, 49.62], [3.74, 9.66, 49.41], [1.59, 5.29, 49.45], [1.91, 7.76, 48.83], [4.31, 12.22, 48.83], [1.5, 10.34, 48.36], [3.84, 6.17, 48.42], [2.58, 9.09, 48.38], [0.4, 5.14, 48.41], [3.32, 9.21, 46.94], [0.98, 4.92, 46.91], [0.44, 4.83, 45.4], [2.76, 9.1, 45.4], [3.95, 12.24, 45.37], [1.62, 7.97, 45.37], [2.13, 10.49, 44.87], [4.45, 6.21, 44.87], [1.62, 4.46, 44.38], [3.95, 8.73, 44.38], [2.76, 11.87, 44.35], [0.44, 7.6, 44.35], [3.34, 11.81, 42.84], [1.01, 7.53, 42.84], [0.44, 7.47, 41.33], [2.76, 11.74, 41.33], [3.95, 6.34, 41.3], [1.62, 10.61, 41.3], [2.13, 4.58, 40.81], [4.45, 8.86, 40.81], [1.62, 7.1, 40.31], [3.95, 11.37, 40.31], [2.76, 5.97, 40.28], [0.44, 10.24, 40.28], [3.34, 5.9, 38.77], [1.01, 10.18, 38.77], [0.44, 10.12, 37.26], [2.76, 5.84, 37.26], [3.95, 8.98, 37.23], [1.62, 4.71, 37.23], [2.13, 7.23, 36.74], [4.45, 11.5, 36.74], [1.62, 9.75, 36.24], [3.96, 5.48, 36.24], [2.77, 8.62, 36.2], [0.44, 4.33, 36.21], [3.35, 8.62, 34.69], [0.96, 4.09, 34.7], [0.25, 4.09, 33.26], [2.66, 8.51, 33.23], [4.05, 11.44, 33.13], [1.36, 7.59, 33.48], [2.16, 9.86, 32.48], [4.32, 5.56, 32.96], [1.74, 12.44, 32.19], [3.74, 7.9, 32.14], [2.92, 11.23, 31.94], [0.38, 6.91, 32.38], [1.24, 6.58, 31.09], [3.3, 15.37, 51.0], [0.08, 2.19, 48.85], [2.71, 15.03, 49.62], [3.74, 1.11, 49.41], [1.59, 13.84, 49.45], [1.91, 16.31, 48.83], [4.31, 3.67, 48.83], [1.5, 1.79, 48.36], [3.84, 14.72, 48.42], [2.58, 0.55, 48.38], [0.4, 13.68, 48.41], [3.32, 0.67, 46.94], [0.98, 13.47, 46.91], [0.44, 13.37, 45.4], [2.76, 0.55, 45.4], [3.95, 3.69, 45.37], [1.62, 16.51, 45.37], [2.13, 1.94, 44.87], [4.45, 14.76, 44.87], [1.62, 13.0, 44.38], [3.95, 0.18, 44.38], [2.76, 3.32, 44.35], [0.44, 16.15, 44.35], [3.34, 3.26, 42.84], [1.01, 16.08, 42.84], [0.44, 16.02, 41.33], [2.76, 3.2, 41.33], [3.95, 14.89, 41.3], [1.62, 2.07, 41.3], [2.13, 13.13, 40.81], [4.45, 0.31, 40.81], [1.62, 15.65, 40.31], [3.95, 2.83, 40.31], [2.76, 14.52, 40.28], [0.44, 1.7, 40.28], [3.34, 14.45, 38.77], [1.01, 1.63, 38.77], [0.44, 1.57, 37.26], [2.76, 14.39, 37.26], [3.95, 0.44, 37.23], [1.62, 13.26, 37.23], [2.13, 15.78, 36.74], [4.45, 2.96, 36.74], [1.63, 1.21, 36.25], [3.96, 14.02, 36.23], [2.76, 0.07, 36.21], [0.44, 12.88, 36.22], [3.27, 0.03, 34.67], [1.09, 12.67, 34.75], [0.49, 12.61, 33.27], [2.55, 17.01, 33.22], [3.7, 3.03, 33.1], [1.35, 15.95, 33.38], [1.94, 1.28, 32.6], [4.34, 13.99, 32.97], [1.37, 3.79, 32.1], [3.68, 16.47, 32.18], [2.59, 2.64, 31.95], [0.24, 15.38, 32.34], [0.78, 15.11, 30.88]], "largest_force_eV_per_A": 0.043}, "notes_on_the_results": {"warnings": ["Alone, the slab of SiO₂ has states deep in its gap, as a face that isn't fully reconstructed does. Its bare levels, the dipole and the work may therefore be far from a real surface's, and so may the line-up where the crystals hardly bond.", "The joined cell has rearranged, moving an atom of Mg in CaMg₂Sb₂ by 1.4 Å, and another search could end elsewhere.", "Alone, the slab of SiO₂ has rearranged, moving an atom of Si by 2.2 Å. Its bare levels are that slab's, and the work is measured against it.", "The joined cell is the search's own, and wasn't started again from the lower bare film, so it may not be the lowest. A lower one would have a higher work, and could have another line-up and dipole.", "The comparison with measurements had each search's own bare slabs and joined cell, so it doesn't test a work that is found this way."]}, "run_times": ["structure search with the learned potential PET-MAD and D3 (190 atoms): 953 s on 16 vCPUs (AMD EPYC).", "r²SCAN+rVV10 potentials and edges of a bulk crystal in our DFT code, 2 runs (5 to 6 atoms): 6 s each on 16 vCPUs (AMD EPYC, Intel Xeon).", "HSE06 band edges of a bulk crystal in our DFT code, 2 runs (5 to 6 atoms): 7 to 8 s each on 16 vCPUs (AMD EPYC).", "r²SCAN+rVV10 relaxation of a slab in our DFT code, 5 runs (70 to 190 atoms): 373 to 2,117 s each on 16 vCPUs (AMD EPYC, Intel Xeon).", "r²SCAN+rVV10 single point of a slab in our DFT code, 5 runs (70 to 190 atoms): 67 to 480 s each on 16 vCPUs (AMD EPYC, Intel Xeon).", "r²SCAN+rVV10 relaxation of the film that starts from the table's slab in our DFT code (120 atoms): 242 s on 16 vCPUs (Intel Xeon).", "r²SCAN+rVV10 single point of the film that starts from the table's slab in our DFT code (120 atoms): 83 s on 16 vCPUs (Intel Xeon).", "HSE06 band edges of CaMg₂Sb₂, at listed points and over the zone, in our DFT code (5 atoms): 18 s on 16 vCPUs (AMD EPYC).", "HSE06 band edges of SiO₂, at listed points and over the zone, in our DFT code (6 atoms): 9 s on 16 vCPUs (AMD EPYC)."]}